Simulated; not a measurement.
{"material": "I4/mmm Sm₂O₂Te(102) on P-3m1 Ge₂As₂Te₅(0001)", "family": "junctions of semiconductors and insulators", "design": {"substrate": "Ge2As2Te5", "film": "Sm2O2Te", "fit": 1}, "method": "One abrupt interface between two stoichiometric slabs in vacuum, at 0 K, with the film strained to the substrate. Indices are on the axes of each space group's standard setting. Each crystal was relaxed beforehand in r²SCAN+rVV10 in VASP. The learned potential PET-MAD ranked its faces and endings, and with D3 chose the arrangement, and but for magnetic metals and some other magnets set the film's thinning and inner displacements and each slab's far face, which DFT holds as they are. r²SCAN+rVV10 in our DFT code (PAW, 480 eV, dipole correction) relaxed up to 6 Å on each side of the interface, and the same atoms of each slab alone, for up to three pairs of endings. The values are those of the pair with the highest work of separation less the cost of its two cuts, which is the potential's less what the bare slabs gain in DFT. Band edges are those of the unstrained bulk crystals in HSE06, plus any spin–orbit shift from r²SCAN in VASP, lined up by the atoms' potentials in each slab's middle, and followed to the interface along any field there.", "check_against_measurements": {"summary": "The valence offsets were compared with published measurements on 103 pairs, whatever face was measured, and the conduction offsets on 40, many of them derived from measured gaps. They were 0.91 and 0.93 eV off (root mean square). Half of the valence offsets were within 0.38 eV, but 19 missed by over 1 eV, and the worst by 3.9 eV. Sorted afterwards, those with a face that is said to be made neutral by a partly filled plane, or with a warning of a field, did no better than predicting no change, and those with a gap of over 6 eV were about 1.2 eV off. The work and the dipole are unchecked. About a fifth of the library was added after this comparison: most of its magnets, ordered alloys and semimetals, every crystal of over 24 atoms, and those with Pr, Nd or a noble gas.", "properties": {"valence offset": {"bar": "missed, with a mean error in a change of 0.92 eV, against a bar of 0.35 and 1.76 for predicting no change", "least_change_taken_as_resolved": "0.95 eV"}, "conduction offset": {"bar": "missed, with a mean error in a change of 0.70 eV, against a bar of 0.35 and 1.42 for predicting no change", "least_change_taken_as_resolved": "0.95 eV"}}}, "known_limit": "Where our DFT code holds a lanthanide's 4f shell in the core, it uses pslibrary's PAW files with an added f projector. That projector was set by agreement with VASP, so a repeat in VASP isn't wholly independent.", "warnings": ["Spin–orbit coupling may close or invert Ge₂As₂Te₅'s gap, which these edges don't allow for, so they may be out by a few tenths of an eV.", "The 4f electrons of Sm are held in the core, as for a trivalent atom, by pslibrary's PAW files with an added f projector that was set by agreement with VASP.", "Nothing tests how far the two crystals would react in time, or whether this interface could be grown. Other faces, endings or oxygen contents can give very different values."], "caution": "Some of these results are doubtful; see the notes after them.", "substrate": {"formula": "Ge2As2Te5", "space_group": "P-3m1", "lattice_lengths_A": [4.111, 4.111, 16.885], "face": "(0001)", "cells_in_the_ending": 1, "outer_planes_before_relaxing": "Te, As at 1.5 Å", "on_the_relaxed_bare_face": "each element's outermost atom lies at a depth of 0.0 Å for Te, 1.5 Å for As and 5.1 Å for Ge", "hse06_gap_eV": 0.45, "r2scan_rvv10_gap_without_spin_orbit_coupling_eV": 0.33, "spin_orbit_coupling_included": true, "bare_ionisation_energy_eV": 4.77, "bare_electron_affinity_eV": 4.31}, "film": {"formula": "Sm2O2Te", "space_group": "I4/mmm", "lattice_lengths_A": [3.991, 3.991, 12.676], "face": "(102)", "cells_in_the_ending": 1, "outer_planes_before_relaxing": "Sm, O₂Te at 0.6 Å, Sm at 1.2 Å, Sm at 1.7 Å", "on_the_relaxed_bare_face": "each element's outermost atom lies at a depth of 0.0 Å for Sm, 0.3 Å for O and 0.3 Å for Te", "note": "The lattice lengths are the unstrained crystal's, and the bare levels the strained film's.", "hse06_gap_eV": 2.03, "r2scan_rvv10_gap_without_spin_orbit_coupling_eV": 1.81, "spin_orbit_coupling_included": true, "bare_ionisation_energy_eV": 3.92, "bare_electron_affinity_eV": 1.89}, "fit": "1 cell of Sm₂O₂Te(102) on 4 of Ge₂As₂Te₅(0001), with [010] along [11-20], in 58.5 Å² and 127 atoms; the film is strained by +3.0% and −4.9% in the plane and +2.4% along its normal", "values": {"valence_offset_eV": 0.26, "conduction_offset_eV": 1.84, "work_of_separation_J_per_m2": 0.45, "shortest_distance_across_A": 3.4, "interface_dipole_eV": -0.58, "alignment": "staggered (type II), with the lower conduction edge in Ge₂As₂Te₅ and the higher valence edge in Sm₂O₂Te"}, "standard_errors": {}, "definitions": {"valence_offset_eV": "The film's valence edge less the substrate's.", "conduction_offset_eV": "The film's conduction edge less the substrate's.", "work_of_separation_J_per_m2": "The energy to part the interface into two relaxed slabs, with the film still strained.", "shortest_distance_across_A": "The shortest distance between an atom of the substrate and one of the film.", "interface_dipole_eV": "How far joining raises the film's levels against the substrate's, from where a common vacuum level puts them."}, "search": ["the learned potential PET-MAD, with D3's dispersion, relaxed 32 placings, and has a work of separation of 0.56 J/m² for this one", "Ge₂As₂Te₅ ends, before relaxing and in one cell of its face, in Te, As at 1.5 Å", "Sm₂O₂Te ends, before relaxing and in one cell of its face, in Sm, O₂Te at 0.6 Å, Sm at 1.2 Å, Sm at 1.7 Å", "the potential has no spin, and was given Y in place of Sm"], "other_endings": [], "bonding": "shortest distance across 3.40 Å (Sm–Te, the film's atom first); contacts within 1.17 times their covalent radii and 0.7 Å of both atoms' shortest: Sm–Te 6.8 per nm² at 3.40–3.50 Å", "structure": {"cell_A": [[4.111, 0.0, 0.0], [0.0, 14.241, 0.0], [0.0, 0.0, 64.0]], "symbols": "Te As Te Ge Te Ge Te As Te Te As Te Ge Te Ge Te As Te Te As Te Ge Te Ge Te As Te Te As Te Ge Te Ge Te As Te Te As Te Ge Te Ge Te As Te Te As Te Ge Te Ge Te As Te Te As Te Ge Te Ge Te As Te Te As Te Ge Te Ge Te As Te Sm O O Te Sm Sm O O Te Sm Sm O O Te Sm Sm O O Te Sm Sm O O Te Sm Sm O O Te Sm Sm O O Te Sm Sm O O Te Sm Sm O O Te Sm Sm O O Te Sm Sm O O Te Sm", "substrate_atoms": 72, "positions_from_the_learned_potential_A": [[2.06, 1.19, 6.7], [0.0, 0.0, 8.26], [0.0, 2.37, 10.09], [2.06, 1.19, 11.79], [0.0, 0.0, 13.56], [-0.0, 2.37, 15.34], [2.06, 1.19, 17.04], [0.0, 0.0, 18.9], [-0.0, 2.37, 20.44], [2.06, 1.19, 23.57], [0.0, 0.0, 25.11], [-0.0, 2.37, 26.97], [2.06, 1.19, 28.67], [0.0, 0.0, 30.45], [-0.0, 2.37, 32.22], [2.08, 1.19, 34.01], [4.04, 14.21, 35.66], [4.02, 2.41, 37.36], [0.0, 4.75, 6.7], [2.06, 3.56, 8.26], [2.06, 5.94, 10.09], [-0.0, 4.75, 11.79], [2.06, 3.56, 13.56], [2.06, 5.93, 15.34], [-0.0, 4.75, 17.04], [2.06, 3.56, 18.9], [2.06, 5.93, 20.44], [-0.0, 4.75, 23.57], [2.06, 3.56, 25.11], [2.06, 5.93, 26.97], [-0.0, 4.75, 28.67], [2.06, 3.56, 30.45], [2.06, 5.93, 32.22], [4.06, 4.78, 33.98], [2.07, 3.6, 35.89], [2.04, 5.98, 37.38], [2.06, 8.31, 6.7], [0.0, 7.12, 8.26], [0.0, 9.5, 10.09], [2.06, 8.31, 11.79], [-0.0, 7.12, 13.56], [-0.0, 9.49, 15.34], [2.06, 8.31, 17.04], [-0.0, 7.12, 18.9], [-0.0, 9.49, 20.44], [2.06, 8.31, 23.57], [-0.0, 7.12, 25.11], [-0.0, 9.49, 26.97], [2.06, 8.31, 28.67], [-0.0, 7.12, 30.45], [-0.0, 9.49, 32.22], [2.05, 8.26, 33.92], [0.0, 7.04, 35.72], [0.02, 9.54, 37.32], [0.0, 11.87, 6.7], [2.06, 10.68, 8.26], [2.06, 13.06, 10.09], [-0.0, 11.87, 11.79], [2.06, 10.68, 13.56], [2.06, 13.05, 15.34], [-0.0, 11.87, 17.04], [2.06, 10.68, 18.9], [2.06, 13.05, 20.44], [-0.0, 11.87, 23.57], [2.06, 10.68, 25.11], [2.06, 13.05, 26.97], [-0.0, 11.87, 28.67], [2.06, 10.68, 30.45], [2.06, 13.05, 32.22], [0.01, 11.9, 33.94], [2.11, 10.66, 35.78], [2.12, 12.96, 37.27], [3.97, 12.7, 57.3], [1.92, 6.58, 56.85], [1.91, 13.52, 57.03], [1.89, 10.16, 57.02], [3.96, 7.44, 56.38], [1.92, 4.74, 55.66], [3.97, 12.85, 55.22], [3.97, 5.64, 55.22], [3.97, 2.19, 55.38], [1.91, 13.75, 54.81], [3.97, 10.89, 54.2], [1.92, 4.76, 53.5], [1.92, 11.79, 53.66], [1.95, 8.27, 53.64], [3.97, 5.59, 52.96], [1.92, 2.78, 52.53], [3.97, 10.82, 52.02], [3.97, 3.65, 52.01], [3.98, 0.11, 52.01], [1.92, 11.6, 51.41], [3.97, 8.97, 50.89], [1.92, 2.68, 50.29], [1.92, 9.75, 50.28], [1.92, 6.22, 50.28], [3.97, 3.47, 49.68], [1.92, 0.84, 49.16], [3.97, 8.79, 48.56], [3.97, 1.62, 48.55], [3.98, 12.33, 48.55], [1.92, 9.58, 47.95], [3.97, 6.95, 47.43], [1.92, 0.66, 46.83], [1.92, 7.73, 46.82], [1.92, 4.2, 46.82], [3.97, 1.45, 46.22], [1.92, 13.06, 45.7], [3.97, 6.77, 45.1], [3.97, 13.84, 45.09], [3.98, 10.31, 45.09], [1.92, 7.64, 44.57], [3.98, 4.87, 44.04], [1.9, 12.87, 43.47], [1.92, 5.7, 43.53], [2.36, 2.19, 43.46], [3.96, 13.71, 42.91], [1.91, 10.9, 42.33], [3.96, 4.9, 41.8], [3.95, 11.77, 41.9], [3.96, 8.27, 41.71], [1.9, 5.77, 41.34], [3.88, 3.08, 40.6], [1.92, 11.1, 40.18], [1.87, 3.89, 40.23], [1.22, 0.35, 40.23], [4.0, 11.74, 39.75]], "relaxed_positions_A": [[2.06, 1.19, 6.7], [0.0, 0.0, 8.26], [0.0, 2.37, 10.09], [2.06, 1.19, 11.79], [0.0, 0.0, 13.56], [0.0, 2.37, 15.34], [2.06, 1.19, 17.04], [0.0, 0.0, 18.9], [0.0, 2.37, 20.44], [2.06, 1.19, 23.57], [0.0, 0.0, 25.11], [0.0, 2.37, 26.97], [2.06, 1.19, 28.67], [0.0, 0.0, 30.45], [0.0, 2.37, 32.22], [2.06, 1.18, 33.98], [4.05, 14.22, 35.62], [4.1, 2.37, 37.44], [0.0, 4.75, 6.7], [2.06, 3.56, 8.26], [2.06, 5.94, 10.09], [0.0, 4.75, 11.79], [2.06, 3.56, 13.56], [2.06, 5.93, 15.34], [0.0, 4.75, 17.04], [2.06, 3.56, 18.9], [2.06, 5.93, 20.44], [0.0, 4.75, 23.57], [2.06, 3.56, 25.11], [2.06, 5.93, 26.97], [0.0, 4.75, 28.67], [2.06, 3.56, 30.45], [2.06, 5.93, 32.22], [4.11, 4.75, 33.96], [2.05, 3.59, 35.99], [2.06, 5.96, 37.38], [2.06, 8.31, 6.7], [0.0, 7.12, 8.26], [0.0, 9.5, 10.09], [2.06, 8.31, 11.79], [0.0, 7.12, 13.56], [0.0, 9.49, 15.34], [2.06, 8.31, 17.04], [0.0, 7.12, 18.9], [0.0, 9.49, 20.44], [2.06, 8.31, 23.57], [0.0, 7.12, 25.11], [0.0, 9.49, 26.97], [2.06, 8.31, 28.67], [0.0, 7.12, 30.45], [0.0, 9.49, 32.22], [2.06, 8.24, 33.9], [-0.02, 7.05, 35.71], [0.0, 9.51, 37.35], [0.0, 11.87, 6.7], [2.06, 10.68, 8.26], [2.06, 13.06, 10.09], [0.0, 11.87, 11.79], [2.06, 10.68, 13.56], [2.06, 13.05, 15.34], [0.0, 11.87, 17.04], [2.06, 10.68, 18.9], [2.06, 13.05, 20.44], [0.0, 11.87, 23.57], [2.06, 10.68, 25.11], [2.06, 13.05, 26.97], [0.0, 11.87, 28.67], [2.06, 10.68, 30.45], [2.06, 13.05, 32.22], [-0.0, 11.87, 33.95], [2.06, 10.65, 35.81], [2.06, 12.98, 37.27], [4.03, 12.88, 57.59], [1.97, 6.77, 57.14], [1.97, 13.71, 57.32], [1.95, 10.35, 57.32], [4.02, 7.63, 56.67], [1.97, 4.93, 55.96], [4.03, 13.03, 55.52], [4.03, 5.82, 55.51], [4.03, 2.38, 55.68], [1.97, 13.93, 55.1], [4.03, 11.08, 54.49], [1.97, 4.95, 53.8], [1.97, 11.98, 53.95], [2.0, 8.46, 53.93], [4.03, 5.78, 53.25], [1.97, 2.96, 52.82], [4.03, 11.0, 52.31], [4.03, 3.83, 52.31], [4.03, 0.3, 52.31], [1.97, 11.79, 51.7], [4.03, 9.16, 51.18], [1.97, 2.87, 50.58], [1.97, 9.94, 50.58], [1.98, 6.41, 50.58], [4.03, 3.66, 49.97], [1.97, 1.03, 49.45], [4.03, 8.98, 48.85], [4.03, 1.81, 48.85], [4.03, 12.52, 48.85], [1.97, 9.76, 48.24], [4.03, 7.14, 47.72], [1.97, 0.85, 47.12], [1.97, 7.92, 47.12], [1.98, 4.39, 47.12], [4.03, 1.63, 46.51], [1.97, 13.25, 45.99], [4.03, 6.96, 45.39], [4.03, 14.03, 45.39], [4.03, 10.49, 45.39], [1.97, 7.87, 44.8], [4.03, 4.97, 44.32], [1.97, 13.07, 43.67], [1.97, 5.87, 43.75], [1.96, 2.36, 43.7], [4.03, 13.99, 43.09], [1.98, 11.05, 42.52], [4.03, 4.98, 42.0], [4.03, 12.01, 42.03], [4.03, 8.45, 41.93], [1.98, 5.93, 41.51], [4.04, 3.12, 40.77], [1.98, 11.18, 40.26], [1.98, 4.02, 40.29], [1.98, 0.46, 40.31], [4.04, 11.96, 39.84]], "largest_force_eV_per_A": 0.044}, "notes_on_the_results": {"warnings": ["The slab of Sm₂O₂Te carries a field, by which its levels are put 0.19 eV higher at the interface than in its middle. The values are less sure for that.", "In the slab of Sm₂O₂Te, the elements' potentials have shifted from the bulk's by amounts that differ by 0.53 eV, and their mean places its edges."]}, "run_times": ["structure search with the learned potential PET-MAD and D3 (127 atoms): 173 s on 16 vCPUs (AMD EPYC).", "r²SCAN+rVV10 potentials and edges of a bulk crystal in our DFT code, 2 runs (5 to 9 atoms): 10 to 14 s each on 16 vCPUs (Intel Xeon).", "HSE06 band edges of a bulk crystal in our DFT code (9 atoms): 16 s on 16 vCPUs (Intel Xeon).", "HSE06 band edges of a bulk crystal in our DFT code (5 atoms): 119 s on 16 vCPUs (AMD EPYC).", "r²SCAN+rVV10 relaxation of a slab in our DFT code, 4 runs (55 to 127 atoms): 171 to 3,688 s each on 16 vCPUs (AMD EPYC, Intel Xeon).", "r²SCAN+rVV10 single point of a slab in our DFT code, 3 runs (55 to 127 atoms): 33 to 647 s each on 16 vCPUs (AMD EPYC, Intel Xeon)."]}